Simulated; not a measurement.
{"series": "Wet etching of Ga(OH)₂(H₂O)–PH₂ by OH⁻", "what_changes": "the number of explicit waters", "about": "These values are gathered from the members' own records, and the series may have further members that aren't given here. A pair of members is compared in the methods that have both. The methods disagree on it if two put it in opposite orders, each by more than any stated margin, and it's otherwise too close to tell if one is within that margin. Signs are counted likewise. A percentage is null where the mean size is within the margin. Agreement between methods doesn't show that they're right.", "quantities": [{"quantity": "the free-energy barrier at 25 °C, in kJ/mol, as the largest rise from the separate reactants, their complex or an intermediate", "methods_and_checks": ["Each cluster is a free molecule, whose name gives the bond that breaks after a dash, or as atoms 1 and 2 of its SMILES, and one step's rate isn't a film's etch rate. The functionals' values are def2-TZVPD single points by PySCF 2.15.1, in SMD water unless another continuum is named, on B3LYP-D4's structures, which a learned potential proposed, and with B3LYP-D4's vibrations. Any CCSD(T) is Psi4 1.11's DLPNO, with MP2's correction to the basis limit and ωB97M-V's solvation. The separate reactants are the cluster alone, and the etchant with its waters, each at 1 mol/L but for water, which is pure. Every method's barrier is along the path whose top is the lowest found by ωB97M-V, though it may start from a minimum beside that path, and every method's highest free energy is on that same path, which needn't be the lowest by the other methods. These calculations missed their check against measurements. ωB97M-V's barriers are 13 kJ/mol (17%) off on average for molecules in water, and order 49 of 53 clearly different pairs rightly, but its differences are about as far off as the measured ones are large. Against films' etch rates it's 27 kJ/mol (30%) off for Si, Ge and their compounds, and 44 (54%) too low for metals' oxides. It orders only 24 of 35 clear pairs of films rightly, and wrongly makes nitride faster than silica in dilute HF, and Ge slower than Si in H₂O₂.", "A metal starts with at most four neighbours here, fewer than it has in many solids, and so may react far more easily than its film. Its levels include its uptake of water, which is taken to be fast, so they aren't like for like with a nonmetal's. It can take up only the case's own few waters, which it shares with any second metal, so it may still have too few.", {"for": ["no further water molecules", "1 further water molecule"], "about": "The continuum alone hydrates a small ion too weakly, so with few waters the separate reactants lie too high, by tens of kJ/mol where there are none, and the levels above them are too low. The barrier can still be much higher, with so little water to carry a proton or hydrate the group that leaves."}, "Water's own path also runs in such a bath, so a barrier above water's doesn't mean that this etchant slows the step."], "members": [{"member": "no further water molecules", "note": "Hydrolysis.", "ωB97M-V": 94.5, "PBE0-D3(BJ)": 96.6, "r²SCAN-D4": 94.1, "LC-ωPBE-D3(BJ)": 100.9, "CCSD(T)": 99.8, "ωB97M-V in C-PCM": 98.3}, {"member": "1 further water molecule", "note": "Hydrolysis.", "ωB97M-V": 99.4, "PBE0-D3(BJ)": 102.3, "r²SCAN-D4": 98.6, "LC-ωPBE-D3(BJ)": 107.4, "CCSD(T)": 105.3, "ωB97M-V in C-PCM": 99.9}, {"member": "2 further water molecules", "note": "Hydrolysis.", "ωB97M-V": 94.2, "PBE0-D3(BJ)": 96.1, "r²SCAN-D4": 93.1, "LC-ωPBE-D3(BJ)": 99.5, "CCSD(T)": 100.5, "ωB97M-V in C-PCM": 97.3}, {"member": "3 further water molecules", "note": "Hydrolysis.", "ωB97M-V": 89.1, "PBE0-D3(BJ)": 89.0, "r²SCAN-D4": 87.4, "LC-ωPBE-D3(BJ)": 93.6, "CCSD(T)": 95.0, "ωB97M-V in C-PCM": 89.1}, {"member": "4 further water molecules", "note": "Hydrolysis. Its record lists a doubt.", "ωB97M-V": 91.2, "PBE0-D3(BJ)": 91.7, "r²SCAN-D4": 90.9, "LC-ωPBE-D3(BJ)": 92.4, "ωB97M-V in C-PCM": 94.4}, {"member": "6 further water molecules", "note": "Hydrolysis.", "ωB97M-V": 83.7, "PBE0-D3(BJ)": 84.6, "r²SCAN-D4": 82.8, "LC-ωPBE-D3(BJ)": 84.7, "ωB97M-V in C-PCM": 85.1}], "agreement": {"margin": 4.0, "all methods": {"on_each_member's_sign": {"agree": 6, "disagree": 0}, "on_each_pair's_order": {"agree": 8, "disagree": 0, "too_close_to_tell": 7}}, "PBE0-D3(BJ) against ωB97M-V": {"on_each_member's_sign": {"agree": 6, "disagree": 0}, "on_each_pair's_order": {"agree": 11, "disagree": 0, "too_close_to_tell": 4}, "mean_difference": 1.37, "mean_absolute_difference_as_percent_of_the_mean_size": 1.5, "mean_absolute_difference_in_changes_between_members_as_percent_of_their_mean_size": 21.3}, "r²SCAN-D4 against ωB97M-V": {"on_each_member's_sign": {"agree": 6, "disagree": 0}, "on_each_pair's_order": {"agree": 11, "disagree": 0, "too_close_to_tell": 4}, "mean_difference": -0.867, "mean_absolute_difference_as_percent_of_the_mean_size": 0.9, "mean_absolute_difference_in_changes_between_members_as_percent_of_their_mean_size": 9.4}, "LC-ωPBE-D3(BJ) against ωB97M-V": {"on_each_member's_sign": {"agree": 6, "disagree": 0}, "on_each_pair's_order": {"agree": 11, "disagree": 0, "too_close_to_tell": 4}, "mean_difference": 4.4, "mean_absolute_difference_as_percent_of_the_mean_size": 4.8, "mean_absolute_difference_in_changes_between_members_as_percent_of_their_mean_size": 52.6}, "ωB97M-V in C-PCM against ωB97M-V": {"on_each_member's_sign": {"agree": 6, "disagree": 0}, "on_each_pair's_order": {"agree": 8, "disagree": 0, "too_close_to_tell": 7}, "mean_difference": 2.0, "mean_absolute_difference_as_percent_of_the_mean_size": 2.2, "mean_absolute_difference_in_changes_between_members_as_percent_of_their_mean_size": 29.5}, "CCSD(T) against ωB97M-V": {"on_each_member's_sign": {"agree": 4, "disagree": 0}, "on_each_pair's_order": {"agree": 5, "disagree": 0, "too_close_to_tell": 1}, "mean_difference": 5.85, "mean_absolute_difference_as_percent_of_the_mean_size": 6.2, "mean_absolute_difference_in_changes_between_members_as_percent_of_their_mean_size": 9.6}}}, {"quantity": "the path's highest free energy above the separate reactants at 25 °C, in kJ/mol", "methods_and_checks": ["Each cluster is a free molecule, whose name gives the bond that breaks after a dash, or as atoms 1 and 2 of its SMILES, and one step's rate isn't a film's etch rate. The functionals' values are def2-TZVPD single points by PySCF 2.15.1, in SMD water unless another continuum is named, on B3LYP-D4's structures, which a learned potential proposed, and with B3LYP-D4's vibrations. Any CCSD(T) is Psi4 1.11's DLPNO, with MP2's correction to the basis limit and ωB97M-V's solvation. The separate reactants are the cluster alone, and the etchant with its waters, each at 1 mol/L but for water, which is pure. Every method's barrier is along the path whose top is the lowest found by ωB97M-V, though it may start from a minimum beside that path, and every method's highest free energy is on that same path, which needn't be the lowest by the other methods. These calculations missed their check against measurements. ωB97M-V's barriers are 13 kJ/mol (17%) off on average for molecules in water, and order 49 of 53 clearly different pairs rightly, but its differences are about as far off as the measured ones are large. Against films' etch rates it's 27 kJ/mol (30%) off for Si, Ge and their compounds, and 44 (54%) too low for metals' oxides. It orders only 24 of 35 clear pairs of films rightly, and wrongly makes nitride faster than silica in dilute HF, and Ge slower than Si in H₂O₂.", "A metal starts with at most four neighbours here, fewer than it has in many solids, and so may react far more easily than its film. Its levels include its uptake of water, which is taken to be fast, so they aren't like for like with a nonmetal's. It can take up only the case's own few waters, which it shares with any second metal, so it may still have too few.", {"for": ["no further water molecules", "1 further water molecule"], "about": "The continuum alone hydrates a small ion too weakly, so with few waters the separate reactants lie too high, by tens of kJ/mol where there are none, and the levels above them are too low. The barrier can still be much higher, with so little water to carry a proton or hydrate the group that leaves."}, "Water's own path also runs in such a bath, so a barrier above water's doesn't mean that this etchant slows the step."], "members": [{"member": "no further water molecules", "ωB97M-V": 0.6, "PBE0-D3(BJ)": -1.3, "r²SCAN-D4": -8.7, "LC-ωPBE-D3(BJ)": 7.4, "CCSD(T)": 3.9, "ωB97M-V in C-PCM": -34.3}, {"member": "1 further water molecule", "ωB97M-V": 24.9, "PBE0-D3(BJ)": 25.6, "r²SCAN-D4": 19.2, "LC-ωPBE-D3(BJ)": 34.2, "CCSD(T)": 27.6, "ωB97M-V in C-PCM": -2.6}, {"member": "2 further water molecules", "ωB97M-V": 31.4, "PBE0-D3(BJ)": 31.1, "r²SCAN-D4": 25.6, "LC-ωPBE-D3(BJ)": 39.5, "CCSD(T)": 35.2, "ωB97M-V in C-PCM": 10.3}, {"member": "3 further water molecules", "ωB97M-V": 37.4, "PBE0-D3(BJ)": 35.9, "r²SCAN-D4": 29.8, "LC-ωPBE-D3(BJ)": 46.6, "CCSD(T)": 42.9, "ωB97M-V in C-PCM": 18.6}, {"member": "4 further water molecules", "ωB97M-V": 42.3, "PBE0-D3(BJ)": 38.3, "r²SCAN-D4": 35.3, "LC-ωPBE-D3(BJ)": 48.3, "ωB97M-V in C-PCM": 22.6}, {"member": "6 further water molecules", "ωB97M-V": 33.6, "PBE0-D3(BJ)": 27.6, "r²SCAN-D4": 23.9, "LC-ωPBE-D3(BJ)": 40.1, "ωB97M-V in C-PCM": 11.3}], "agreement": {"margin": 4.0, "all methods": {"on_each_member's_sign": {"agree": 4, "disagree": 1, "too_close_to_tell": 1}, "on_each_pair's_order": {"agree": 11, "disagree": 0, "too_close_to_tell": 4}}, "PBE0-D3(BJ) against ωB97M-V": {"on_each_member's_sign": {"agree": 5, "disagree": 0, "too_close_to_tell": 1}, "on_each_pair's_order": {"agree": 11, "disagree": 0, "too_close_to_tell": 4}, "mean_difference": -2.17, "mean_absolute_difference_as_percent_of_the_mean_size": 8.5, "mean_absolute_difference_in_changes_between_members_as_percent_of_their_mean_size": 18.1}, "r²SCAN-D4 against ωB97M-V": {"on_each_member's_sign": {"agree": 5, "disagree": 0, "too_close_to_tell": 1}, "on_each_pair's_order": {"agree": 13, "disagree": 0, "too_close_to_tell": 2}, "mean_difference": -7.52, "mean_absolute_difference_as_percent_of_the_mean_size": 26.5, "mean_absolute_difference_in_changes_between_members_as_percent_of_their_mean_size": 12.5}, "LC-ωPBE-D3(BJ) against ωB97M-V": {"on_each_member's_sign": {"agree": 5, "disagree": 0, "too_close_to_tell": 1}, "on_each_pair's_order": {"agree": 12, "disagree": 0, "too_close_to_tell": 3}, "mean_difference": 7.65, "mean_absolute_difference_as_percent_of_the_mean_size": 27.0, "mean_absolute_difference_in_changes_between_members_as_percent_of_their_mean_size": 10.4}, "ωB97M-V in C-PCM against ωB97M-V": {"on_each_member's_sign": {"agree": 4, "disagree": 0, "too_close_to_tell": 2}, "on_each_pair's_order": {"agree": 12, "disagree": 0, "too_close_to_tell": 3}, "mean_difference": -24.0, "mean_absolute_difference_as_percent_of_the_mean_size": 84.8, "mean_absolute_difference_in_changes_between_members_as_percent_of_their_mean_size": 42.3}, "CCSD(T) against ωB97M-V": {"on_each_member's_sign": {"agree": 3, "disagree": 0, "too_close_to_tell": 1}, "on_each_pair's_order": {"agree": 6, "disagree": 0}, "mean_difference": 3.83, "mean_absolute_difference_as_percent_of_the_mean_size": 16.2, "mean_absolute_difference_in_changes_between_members_as_percent_of_their_mean_size": 7.6}}}]}